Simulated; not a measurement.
{"property": "energy of a planar fault", "host": "GaAs", "host_structure": "zinc-blende", "fault": "antiphase boundary on (1 1 0)", "condition": "10×10²⁰ free electrons per cm³", "series": ["The antiphase boundary on (1 1 0) in zinc-blende GaAs, by free carriers"], "definition": "The energy is the excess over the perfect crystal, for each unit of the fault's area. The two elements change places across the boundary, so that as built like atoms bond, as many of each. As it relaxed, its two sides moved 0.3 Å sideways from the ideal structure's. The carriers have a uniform background of opposite charge in place of dopants, in the neutral crystal's lattice. The smearing weakens their binding, and a deep level can draw only on the carriers of this short cell.", "method": "r²SCAN, with plane waves and PAW, in a periodic cell of 60 atoms with no vacuum, and two boundaries in its 60 Å. Its structure was searched for in the unstrained neutral crystal. The learned potential PET-MAD relaxed 4 shaken starts, and 4 in cells doubled in the plane. r²SCAN relaxed the ideal structure, the potential's lowest and a shake of the best, with the atoms and the cell's third vector free. No atom was added or removed. The best was then shaken and relaxed again with the free carriers, so a quite different form that this favours would be missed. The plane waves faded out smoothly about a cutoff of 390 eV, with Gaussian smearing of 0.1 eV, and energies are taken to zero width. It was relaxed on 13×9×1 k-points, and its energy is on 25×18×2. The DFT code's search for lower electronic states ran on each final structure, and included magnetic ones. HSE06, PBEsol and LDA repeated it as single points on r²SCAN's structures, at 300, 300 and 300 eV. The structures were scaled by 0.999 for PBEsol and 0.989 for LDA, which brings the pure host to that functional's own volume. HSE06 took the coarser mesh, and its energies add r²SCAN's change from that to the finer one. There is no spin–orbit coupling, and no vibration or temperature. Neighbours are listed out to 2.99 Å, or to 1.22 times the nearest one's distance if that is more.", "known_errors": "Boundaries of this sort haven't been checked against measurements. Cells half as long again moved 14 faults' energies by 1.2 mJ/m² (0.5%) on average, and at most by 9 (2.5%). A search with about three times the starts changed none of 19 boundaries drawn at random. The effect of strain or of carriers hasn't been checked against measurements.", "fault_energy_mJ_per_m2": {"r2SCAN": 450, "HSE06": 457, "PBEsol": 391, "LDA": 399}, "agreement": "The methods agree on the sign. They span 66, or 16% of their mean size.", "at_the_fault_r2SCAN": {"energy_for_each_cell_of_the_plane_meV": 637.6, "area_of_that_cell_ang2": 22.72, "on_the_coarser_mesh_mJ_per_m2": 450, "expansion_along_the_normal_ang": 0.077, "nearest_inequivalent_atoms": [{"element": "Ga", "height_ang": -5.05, "neighbours_ang": "1 As at 2.443, 3 As at 2.455", "bader_charge_e": 0.74}, {"element": "As", "height_ang": -5.04, "neighbours_ang": "3 Ga at 2.455, 1 Ga at 2.468", "bader_charge_e": -0.78}, {"element": "As", "height_ang": -3.05, "neighbours_ang": "1 Ga at 2.443, 2 Ga at 2.453, 1 Ga at 2.462", "bader_charge_e": -0.79}, {"element": "Ga", "height_ang": -3.03, "neighbours_ang": "2 As at 2.453, 1 As at 2.468, 1 As at 2.477", "bader_charge_e": 0.72}, {"element": "As", "height_ang": -1.07, "neighbours_ang": "3 Ga at 2.477, 1 As at 2.479", "bader_charge_e": -0.55}, {"element": "Ga", "height_ang": -0.95, "neighbours_ang": "1 Ga at 2.425, 1 As at 2.462, 2 As at 2.477", "bader_charge_e": 0.51}]}, "perfect_crystal_r2SCAN": {"space_group": "F-43m (216)", "unstrained_cell_to_which_the_indices_refer": {"a_ang": 5.668, "b_ang": 5.668, "c_ang": 5.668, "alpha": 90.0, "beta": 90.0, "gamma": 90.0}, "bulk_modulus_at_fixed_shape_and_sites_GPa": 72, "unstrained_gap_eV": 0.96, "atoms": [{"element": "Ga", "neighbours_ang": "4 As at 2.454", "bader_charge_e": 0.74}, {"element": "As", "neighbours_ang": "4 Ga at 2.454", "bader_charge_e": -0.78}]}, "structure_r2SCAN": {"space_group": "Pmma (51)", "cell_ang": [[4.008, 0.0, 0.0], [0.0, 5.668, 0.0], [0.0, 0.0, 60.273]], "atoms_ang": ["Ga 2.003 2.980 0.926", "As -0.001 4.398 0.926", "Ga -0.001 0.146 2.933", "As 2.003 1.565 2.929", "Ga 2.003 2.982 4.933", "As -0.001 4.400 4.936", "Ga -0.001 0.148 6.948", "As 2.003 1.568 6.933", "Ga 2.003 2.984 8.939", "As -0.001 4.403 8.954", "Ga -0.001 0.170 10.962", "As 2.003 1.585 10.941", "Ga 2.003 2.877 13.038", "As -0.001 4.329 12.926", "As -0.001 -0.073 15.057", "Ga 2.003 1.379 14.945", "As 2.003 2.671 17.042", "Ga -0.001 4.086 17.021", "As -0.001 -0.147 19.029", "Ga 2.003 1.272 19.044", "As 2.003 2.688 21.050", "Ga -0.001 4.108 21.035", "As -0.001 -0.144 23.047", "Ga 2.003 1.274 23.050", "As 2.003 2.691 25.054", "Ga -0.001 4.110 25.050", "As -0.001 -0.142 27.056", "Ga 2.003 1.276 27.056", "As 2.003 2.693 29.060", "Ga -0.001 4.111 29.060", "As -0.001 -0.142 31.063", "Ga 2.003 1.276 31.063", "As 2.003 2.691 33.065", "Ga -0.001 4.110 33.069", "As -0.001 -0.144 35.073", "Ga 2.003 1.274 35.070", "As 2.003 2.688 37.069", "Ga -0.001 4.108 37.084", "As -0.001 -0.147 39.090", "Ga 2.003 1.272 39.075", "As 2.003 2.671 41.078", "Ga -0.001 4.086 41.099", "As -0.001 -0.073 43.063", "Ga 2.003 1.379 43.174", "Ga 2.003 2.877 45.082", "As -0.001 4.329 45.193", "Ga -0.001 0.170 47.157", "As 2.003 1.585 47.178", "Ga 2.003 2.984 49.181", "As -0.001 4.403 49.166", "Ga -0.001 0.148 51.172", "As 2.003 1.568 51.187", "Ga 2.003 2.982 53.186", "As -0.001 4.400 53.183", "Ga -0.001 0.146 55.187", "As 2.003 1.565 55.191", "Ga 2.003 2.980 57.193", "As -0.001 4.398 57.193", "Ga -0.001 0.145 59.196", "As 2.003 1.563 59.196"]}, "notes_on_the_results": {"doubts": ["In HSE06 the DFT code warned of excitonic_instability. That is a numerical caution on a cell with little or no gap, and not a finding."]}, "run_times": ["r²SCAN relaxation of the perfect crystal, in the DFT code (2 atoms): 9 s on 8 vCPUs (AMD EPYC).", "a search of a boundary's structures on the learned potential PET-MAD (60 atoms): 38 s on 16 vCPUs (AMD EPYC).", "r²SCAN relaxation of a fault, with single points of it and of the perfect crystal, in the DFT code (60 atoms): 899 s on 16 vCPUs (AMD EPYC).", "r²SCAN relaxation of a fault under its strain or carriers, with single points of it and of the perfect crystal, in the DFT code, in which at least one calculation stopped for want of memory (60 atoms): 2,621 s on 16 vCPUs (AMD EPYC).", "HSE06 single points on r²SCAN's structures, in the DFT code (60 atoms): 1,491 s on 32 vCPUs (Intel Xeon).", "PBEsol search for the perfect crystal's volume, in the DFT code (2 atoms): 3 s on 8 vCPUs (AMD EPYC).", "PBEsol single points on r²SCAN's structures, in the DFT code (60 atoms): 922 s on 32 vCPUs (Intel Xeon).", "LDA search for the perfect crystal's volume, in the DFT code (2 atoms): 4 s on 8 vCPUs (AMD EPYC).", "LDA single points on r²SCAN's structures, in the DFT code (60 atoms): 1,614 s on 32 vCPUs (Intel Xeon)."]}